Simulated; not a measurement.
{"reaction": "Hf(CH3O)(OH)3 + H2O → Hf(OH)4 + CH3OH", "what": "Protolysis in the gas: the OH of H2O takes the place of CH3O on Hf, and that leaves with its H.", "about": "One reaction of two uncharged molecules in the gas. The first is a precursor for atomic layer or chemical vapour deposition, a fragment of one or the product of its earlier exchanges, and the other a co-reactant, etchant, by-product or radical that it may meet. Such reactions run where doses overlap, and are only analogues of those on a surface. The reaction was listed by rule, so the same pair may react faster in another way, and its molecules may never have been made. Each is taken as a monomer, though some, such as BH3 and many of Al's, dimerise. Formulas show which atoms are joined, and no multiple bonds.", "method": {"program": "PySCF 2.15.1, in Gaussian basis sets with density fitting. Elements beyond Kr have scalar-relativistic core potentials, and lighter ones no relativity.", "search": "The learned potential OrbMol-v2 searched each molecule's shapes, conformers and spins. It sought the path from random guesses with the bonds half made, and by drawing the free molecules together, and followed each saddle down on both sides. Isomers of one complex are taken to interconvert freely.", "structures": "The lowest few forms of each molecule and the lowest path's saddles were relaxed in ωB97X-D3(BJ), in def2-TZVP with def2-SVP on C and H. So were that path's intermediates, and the reactants' complex and the deepest one where the potential binds them by over 34 kJ/mol, in one whole spin. That functional also gave the harmonic vibrations (by finite differences), the dipoles, the Mayer bond orders and the Hirshfeld charges, whose free atoms are spherical, spin-restricted Hartree–Fock ones.", "energies": "Single points on those structures in def2-TZVPD, with no counterpoise correction. ωB97M-V is the main method, and each molecule has the spin that is lowest in it. Open shells are unrestricted, and so is a singlet saddle, pair's complex or molecule with a partly filled d shell, where ωB97X-D3(BJ) finds that lower. Those states were tested for stability only in that functional, from which the others start. The d⁰ molecules of Cr, Ru and Os were tested too, unless a doubt says otherwise, but are taken as open shells only where all four functionals prefer that by 8 kJ/mol or more, since exact exchange favours it. Other singlet molecules are restricted and untested. r²SCAN has no exact exchange, and usually puts barriers too low. Spin–orbit coupling is left out, but for the levels of free O, OH and halogen atoms, which are from separate first-order PBE0 runs in our DFT code.", "CCSD(T)": "On restricted Hartree–Fock orbitals with a frozen core, in def2-TZVPP, plus MP2's change on going to def2-QZVPP. It isn't extrapolated to a complete basis. Transition metals' outer s and p shells, and the d shells of Ga to Br and In to I, are correlated in these valence bases with no counterpoise correction, which overbinds their saddles and complexes (by up to 26 kJ/mol, or 39%, in a few tests in MP2).", "thermal_terms": "Ideal gases at 1 bar, of rigid rotors with unscaled harmonic vibrations, each in one conformer. The entropy of modes under about 100 cm⁻¹ is damped by Grimme's formula. All the methods share these terms.", "rates": "Transition-state theory from the free reactants over each saddle, with Eckart's tunnelling. That is in series with their meeting, as hard spheres 5 Å across, and with the products' parting, by detailed balance with such a meeting (or for a single product, with its falling apart at kT/h). They're forward rates, in the limit of high pressure, with any complex in a steady state. An error of 10 kJ/mol changes one eightfold at 300 °C. The shared entropies' error can be tenfold too, and isn't in the spread."}, "known_errors": ["Against measurements on small molecules, ωB97M-V missed three of our five marks. Its reaction enthalpies are off by 7 kJ/mol on average (8%) in 27 cases with no transition metal, which passed, and by 20 (24%) in 14 with one, which missed. Its 16 rates of abstraction are off threefold on average, which passed. Its 12 other rates are off twentyfold, and their changes between like cases by 106%, which missed. The worst are its only two of transition metals: Ti(NMe2)4 with NH3 is ten million times too slow, for no known reason, and Fe(CO)4 with H2, which changes spin, 20,000 times too fast. Its 20 activation energies are off by 7 kJ/mol (42%), which missed. In that order CCSD(T), which lacks that Ti case, is off by 6%, 16%, elevenfold, eightfold and 21%. Four more cases have no calculated rate. Nearly all the rates are of silanes and germanes, and none is of Mo, W, Ru, Rh or Ir, nor of an exchange between centres, a silylation, an addition to an oxo or a transfer of O.", "In 47 random cases with a rate, most of them small, a separate search from other random starts gave one over ten times higher in 1 (2%), by 300,000 times, and over ten times lower in 2.", "DFT refines only the potential's lowest saddle for a stage, unless that fails. "], "molecules": {"Hf(CH3O)(OH)3": {"spin": "singlet", "reacting_bonds": ["Hf–O 1.93 Å, order 1.00"], "charges_e": ["Hf +0.88"], "dipole_D": 0.15, "symmetry_number": 3}, "H2O": {"spin": "singlet", "reacting_bonds": ["H–O 0.96 Å, order 1.00"], "dipole_D": 2.05, "symmetry_number": 2}, "Hf(OH)4": {"spin": "singlet", "reacting_bonds": ["Hf–O 1.93 Å, order 0.99"], "charges_e": ["Hf +0.88"], "dipole_D": 0.11, "symmetry_number": 12}, "CH3OH": {"spin": "singlet", "reacting_bonds": ["H–O 0.96 Å, order 0.98"], "dipole_D": 1.78, "symmetry_number": 1}}, "reaction_enthalpy_at_298_K_kJ_mol": {"ωB97M-V": 7.5, "PW6B95-D3(BJ)": 9.7, "PBE0-D3(BJ)": 9.6, "r²SCAN-D4": 9.2, "CCSD(T)": 10.9, "range": "3.4 kJ/mol, 36% of their mean size", "signs": "agree"}, "of_which_zero_point_kJ_mol": 2.1, "reaction_entropy_at_298_K_J_mol_K": 4.3, "ωB97M-V_reaction_free_energy_at_1_bar_kJ_mol": {"100 °C": 5.1, "200 °C": 3.4, "300 °C": 1.5, "400 °C": -0.6}, "paths": [{"whole_spin": "singlet", "tries": 224, "path": "The lowest found. A lower one may exist.", "stages": [{"saddle_between": "the reactants' complex and the products' complex, by descents on the potential, whose saddle is like this one", "imaginary_mode_cm-1": "797i", "enthalpy_over_the_free_reactants_at_298_K_kJ_mol": {"ωB97M-V": -13.3, "PW6B95-D3(BJ)": -6.2, "PBE0-D3(BJ)": -16.4, "r²SCAN-D4": -25.1, "CCSD(T)": -12.3, "range": "18.9 kJ/mol, 129% of their mean size", "signs": "agree"}, "of_which_zero_point_kJ_mol": 5.0, "entropy_at_298_K_J_mol_K": -176.1, "parting": ["Hf–O 2.17 Å, order 0.54", "H–O 1.26 Å, order 0.44"], "forming": ["Hf–O 2.20 Å, order 0.57", "H–O 1.16 Å, order 0.52"], "charge_on_the_first_reactants_atoms_e": 0.03, "structure_Å": "Hf 0.00 0.00 0.00; C 1.75 -2.85 -0.14; H 0.82 -3.42 0.00; H 2.36 -3.35 -0.91; H 2.31 -2.86 0.81; O 1.44 -1.53 -0.53; O -0.58 1.32 -1.33; H -1.38 1.54 -1.80; O -1.42 -1.32 0.01; H -1.99 -2.09 -0.07; O -0.10 0.66 1.84; H 0.37 1.36 2.29; O 2.08 0.63 -0.29; H 2.33 1.24 -0.98; H 2.15 -0.61 -0.51"}], "lowest_complexes_found": [{"what": "the reactants' complex", "enthalpy_over_the_free_reactants_at_298_K_kJ_mol": {"ωB97M-V": -50.3, "PW6B95-D3(BJ)": -44.4, "PBE0-D3(BJ)": -47.0, "r²SCAN-D4": -54.2, "range": "9.8 kJ/mol, 20% of their mean size", "signs": "agree"}, "entropy_at_298_K_J_mol_K": -161.5, "parting": ["Hf–O 1.98 Å, order 0.90", "H–O 0.97 Å, order 0.95"], "forming": ["Hf–O 2.41 Å, order 0.31", "H–O 2.19 Å, order 0.02"], "charge_on_the_first_reactants_atoms_e": -0.16}]}], "rates": {"°C": [100, 200, 300, 400], "log10_rate_constant_cm3_per_molecule_and_s": {"ωB97M-V": [-13.7, -13.8, -13.8, -13.8], "PW6B95-D3(BJ)": [-14.7, -14.6, -14.5, -14.4], "PBE0-D3(BJ)": [-13.2, -13.5, -13.5, -13.6], "r²SCAN-D4": [-12.0, -12.5, -12.8, -12.9], "CCSD(T)": [-13.8, -13.9, -13.9, -13.9], "range": [2.7, 2.1, 1.7, 1.5]}, "ωB97M-V_log10_chance_per_collision": [-4.4, -4.6, -4.7, -4.7], "ωB97M-V_limited_at_300_°C_by": "a saddle", "ωB97M-V_tunnelling_factor_at_the_highest_saddle": [1.0, 1.0, 1.0, 1.0]}, "doubts": ["Some of these results are doubtful; see the notes after them."], "notes_on_the_results": {"doubts": ["Its highest saddle lies below the free reactants in electronic energy, where transition-state theory overstates the rate. No barrier was sought on the way into the complex before it."]}, "run_times": ["search over shapes, conformers and spins, with the learned potential OrbMol-v2, 4 runs (3 to 12 atoms): 12 to 37 s each on 4 vCPUs (AMD EPYC, Intel Xeon).", "ωB97X-D3(BJ) relaxations and vibrations, and single points in four functionals, in PySCF, 2 runs (9 to 12 atoms): 186 to 368 s each on 8 vCPUs (AMD EPYC).", "ωB97X-D3(BJ) relaxations and vibrations, and single points in four functionals, in PySCF, 2 runs (3 to 6 atoms): 18 to 31 s each on 4 vCPUs (AMD EPYC).", "search for a reaction's path, with the learned potential OrbMol-v2, 2 runs (15 atoms): 389 s each on 16 vCPUs (AMD EPYC).", "ωB97X-D3(BJ) saddle search and vibrations, and single points in four functionals, in PySCF (15 atoms): 1,032 s on 8 vCPUs (AMD EPYC).", "ωB97X-D3(BJ) relaxation of a complex, its vibrations, and single points in four functionals, in PySCF (15 atoms): 817 s on 8 vCPUs (AMD EPYC).", "CCSD(T) in a triple-zeta basis, and MP2 in that and a quadruple-zeta one, in PySCF, 2 runs (12 to 15 atoms): 1,068 to 2,772 s each on 16 vCPUs (AMD EPYC).", "CCSD(T) in a triple-zeta basis, and MP2 in that and a quadruple-zeta one, in PySCF, 2 runs (3 to 6 atoms): 5 to 21 s each on 4 vCPUs (AMD EPYC).", "CCSD(T) in a triple-zeta basis, and MP2 in that and a quadruple-zeta one, in PySCF (9 atoms): 768 s on 8 vCPUs (AMD EPYC)."]}